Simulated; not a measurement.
{"formula": "SrAu2O2", "space_group": "I4_1/amd", "property": "phonon spectrum", "method": {"name": "harmonic phonons by finite displacements in r²SCAN", "program": "Our DFT code for the forces and phonopy 4.13 for the interpolation, with our own scripts for the force constants and sums", "known_error": "In our tests of r²SCAN, 11 of 136 crystals with a measured structure had an imaginary mode, and in 7 crystals whose lowest mode was at 20i to 73i cm⁻¹, VASP's lay within 9 cm⁻¹ of it."}, "notes": ["The force constants are from frozen waves at 4 distinct wavevectors, on a superlattice that is at least 11 Å across.", "The LO–TO splitting is from Born charges and ε∞ found by perturbation theory in our DFT code with r²SCAN.", "The optical frequencies at Γ are without the shift of the longitudinal modes.", "The zone's boundary is listed only where a wave doubles the cell.", "The dispersion's lines are in the reciprocal axes of the conventional cell, and run from Γ up to the wave that doubles the primitive cell. A point with * is interpolated, which is least sure for the lowest branches, and can make a real mode imaginary. At ζ = 0 the longitudinal modes have their shift for that direction.", "A negative frequency is an imaginary one.", "Wavevectors q are in the reciprocal axes of the conventional cell.", "The values leave out spin–orbit coupling.", "The remaining notes are on the crystal's structure and ground state.", "In our tests on compounds of Rh, Ir, Pd, Pt or Au with oxygen or a halogen, the gap in r²SCAN was typically 30 to 50% narrower than HSE06's, which may itself be too wide.", "With spin–orbit coupling a gap in r²SCAN is usually too narrow, so it needn't be nearer the real one than the gap without."], "caution": "Some of these results are doubtful; see the notes after them.", "values": {"has_imaginary_modes": true, "most_imaginary_frequency_cm-1": -130, "most_imaginary_at": "q = (0, 0, 1)", "highest_frequency_cm-1": 602, "optical_frequencies_at_gamma_cm-1": [-97, -97, 26, 26, 53, 53, 73, 77, 82, 82, 82, 111, 113, 113, 146, 171, 172, 212, 212, 480, 480, 501, 501, 522, 533, 535, 551], "highest_longitudinal_frequency_at_gamma_cm-1": 600, "frequencies_at_zone_boundary_cm-1": {"q = (0, 0, 1)": [-130, -130, 35, 35, 48, 48, 58, 58, 64, 64, 75, 75, 76, 76, 81, 81, 142, 142, 166, 166, 232, 232, 476, 476, 502, 502, 516, 516, 580, 580], "q = (1/2, 0, 1/2)": [-52, -50, -33, 41, 43, 47, 51, 56, 62, 68, 70, 79, 81, 87, 100, 106, 136, 144, 167, 168, 176, 236, 478, 495, 501, 502, 526, 530, 536, 564], "q = (1/2, 1/2, 0)": [-31, -31, 54, 54, 59, 59, 65, 65, 72, 72, 79, 79, 86, 86, 104, 104, 158, 158, 171, 171, 172, 172, 490, 490, 509, 509, 520, 520, 543, 543]}, "dispersion_cm-1": {"(ζ, 0, 0)": {"ζ = 0": [-97, -97, 0, 0, 0, 26, 53, 53, 73, 75, 77, 82, 82, 105, 111, 113, 113, 146, 171, 172, 212, 222, 480, 480, 501, 522, 533, 535, 539, 551], "ζ = 1/2*": [-55, -54, -28, 32, 36, 48, 52, 65, 67, 68, 79, 80, 81, 92, 96, 99, 140, 145, 166, 167, 174, 237, 478, 495, 502, 507, 520, 522, 547, 559], "ζ = 1": [-130, -130, 35, 35, 48, 48, 58, 58, 64, 64, 75, 75, 76, 76, 81, 81, 142, 142, 166, 166, 232, 232, 476, 476, 502, 502, 516, 516, 580, 580]}, "(ζ, ζ, 0)": {"ζ = 0": [-97, -97, 0, 0, 0, 26, 53, 53, 73, 75, 77, 82, 82, 105, 111, 113, 113, 146, 171, 172, 212, 222, 480, 480, 501, 522, 533, 535, 539, 551], "ζ = 1/4*": [-73, -37, 22, 28, 46, 52, 61, 65, 70, 74, 75, 78, 79, 97, 104, 118, 123, 134, 167, 172, 200, 211, 482, 488, 497, 518, 529, 530, 537, 548], "ζ = 1/2": [-31, -31, 54, 54, 59, 59, 65, 65, 72, 72, 79, 79, 86, 86, 104, 104, 158, 158, 171, 171, 172, 172, 490, 490, 509, 509, 520, 520, 543, 543]}, "(0, 0, ζ)": {"ζ = 0": [-97, -97, 0, 0, 0, 26, 26, 53, 53, 73, 77, 82, 82, 82, 112, 113, 113, 146, 171, 194, 212, 212, 480, 480, 501, 501, 522, 533, 551, 600], "ζ = 1/2*": [-115, -115, 23, 23, 39, 39, 52, 52, 60, 66, 74, 76, 81, 81, 97, 97, 125, 137, 174, 180, 223, 223, 478, 478, 502, 502, 519, 534, 545, 601], "ζ = 1": [-130, -130, 35, 35, 48, 48, 58, 58, 64, 64, 75, 75, 76, 76, 81, 81, 142, 142, 166, 166, 232, 232, 476, 476, 502, 502, 516, 516, 580, 580]}}, "density_of_states": {"bin_width_cm-1": 40, "percent_of_modes": [5, 29, 13, 6, 9, 4, 0, 0, 0, 0, 0, 2, 13, 10, 2, 0], "percent_imaginary": 7.0}, "mean_frequency_cm-1": null, "zero_point_energy_meV_per_atom": null, "vibrational_entropy_J_per_K_mol_atoms": null, "isochoric_heat_capacity_J_per_K_mol_atoms": null}, "structure": {"origin_choice": 2, "cell": {"a": 5.83, "c": 10.311}, "sites": [["Sr", "4a", 0, 0.75, 0.125], ["Au", "8d", 0, 0, 0.5], ["O", "8e", 0, 0.25, 0.1114]], "relaxed_in": "r²SCAN", "starting_structure": "a guess, made by putting other elements into a known structure and scaling its cell"}, "ground_state": {"method": "r²SCAN", "program": "our DFT code", "energy_above_hull_meV_per_atom": 158, "magnetic_order": "none"}, "notes_on_the_results": {"notes": ["There are imaginary modes at 4 of the 4 wavevectors that were calculated. The lowest calculated mode is 130i cm⁻¹ at the zone-boundary point q = (0, 0, 1). It has 90% of its kinetic energy on O, and moves the atoms mostly perpendicular to c. O moves furthest. So the crystal would distort at 0 K, unless zero-point motion prevents it. Heat can make such a structure stable, which harmonic phonons can't show.", "The sums over the modes don't count as values, since they need every mode to be real. With every imaginary mode, which is 7.0% of all, taken as a real one of the same size, the sums over the zone give a mean frequency of 208 cm⁻¹, a zero-point energy of 38.6 meV per atom, and at 298 K an entropy of 37.6 and a heat capacity of 21.9 J/(K·mol of atoms). The lowest gap in the spectrum runs from 238 to 476 cm⁻¹."]}, "run_times": {"this_property": ["Our DFT code, r²SCAN single point, 9 runs (10 atoms, 128 k-points): 14 to 40 s each on 4 vCPUs, summing to 5.0 min.", "Our DFT code, r²SCAN single point, 18 runs (20 atoms, 64 k-points): 12 to 24 s each on 16 vCPUs, summing to 5.3 min.", "Our DFT code, r²SCAN DFPT permittivity and Born charges with their ground state (10 atoms, 5×5×5 k-mesh, further k-points of its own for the field's response): 26 s on 16 vCPUs (AMD EPYC).", "phonopy, phonon spectrum and thermal properties from given force constants (10 atoms): 3 s on 4 vCPUs (AMD EPYC).", "phonopy, phonon density of states from given force constants (10 atoms): 2 s on 4 vCPUs (AMD EPYC).", "phonopy, phonon dispersion from given force constants (10 atoms): 1 s on 4 vCPUs (AMD EPYC).", "Together these used 1.9 vCPU-hours."]}}